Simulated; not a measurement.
{"film": "amorphous In–Ga–Zn oxide (In:Ga:Zn = 3:1:1)", "defect": "an oxygen vacancy", "series": "Oxygen vacancies in amorphous In–Ga–Zn oxide (In:Ga:Zn = 3:1:1), from site to site", "method": "Plane-wave PAW DFT in our DFT code, at the one k-point (¼, ¼, ¼) and at the film's own fixed lattice. r²SCAN found the structures, with the middle of a smooth cutoff at 330 eV in the searches and then at 540 eV. HSE06, DD-PBE0 and HISS are single points at those structures, at 510 eV. DD-PBE0 has 1/ε∞ = 0.26 of exact exchange, by the film's calculated ε∞, and HISS is a double range-separated hybrid. An even number of electrons was relaxed without spin, and then tested for a lower magnetic state in r²SCAN, but in the hybrids only at saddles with a narrow gap. \"HSE06, relaxed\" is no single point, but has each structure converged again in HSE06. At each charge DFT relaxed starting structures about the site, and for a full shell that stayed there a learned potential proposed more. The lowest form at the site was taken, which needn't be the lowest in the cell. Where hops were searched, it then settled, step by step, into any lower minimum that it reaches with its electrons kept, either over less than 0.2 eV or, if that minimum is no hop away, by a way no higher than its lowest hop. Values are for the settled form unless they say otherwise. A vacancy lies at that O site of the perfect film which is left over when all O are matched to those by the least movement, so it can move while trapped electrons stay on some of the same metals. An ionised one often settles at another site, and its main level then includes that move. Annealing, which wasn't done, would let an ionised one find lower sites and the glass close up further about it, and so raise its levels. A hop moves an O or H by over 1.5 Å to another site, or changes what an H is bonded to. It keeps any trapped electrons at every minimum and saddle on its way, and in r²SCAN has a barrier back of at least 0.15 eV. Its barrier is r²SCAN's highest saddle over the start, with no zero-point energy or correction for images. Where it has several, those within 0.1 eV of that one were tested too, and some lower ones, as where its prefactor is large. Its rate adds the waiting time over any of them that lengthens the wait by a quarter or more in some method. An untested one may still be the slowest. A rate is along that one way, and counts no time in any minimum but the start. A hop's end may fall further. A single hop may be undone, so these aren't the activation energies of diffusion. Climbing-image nudged elastic bands (NEBs) ran towards the likeliest neighbouring minima. A saddle was sought at each hump, and any that converged was relaxed down both sides, until saddles, or NEBs with no hump, joined the two ends, or a few rounds had run. The lowest hops found are given, with each sort of end in turn. Rates are from harmonic transition-state theory with quantum modes and no thermal expansion, times Skodje and Truhlar's tunnelling factor for a parabolic barrier. A prefactor is one saddle's rate divided by exp(−barrier/kT), so it includes the zero-point energy, which the barrier leaves out. Every method's rate has r²SCAN's prefactor, in which any other mode within 15 cm⁻¹ of zero counts as 15. The modes are the whole cell's, at the lower cutoff. Structures and charges are r²SCAN's. In, Ga and Zn count as bonded to O within 2.65, 2.35 and 2.5 Å, and to H within 2.45, 2.2 and 2.25. A bond to O is broken or made if it passes that by 0.15 Å on both sides. Coordinates are in Å from the O, the vacant site, the H or the middle of two H.", "film's_making": "The film is modelled by 8 cubic, periodic and stoichiometric cells of 168 atoms, with no surface and no hydrogen of their own. A learned potential cooled each from a melt, at 10 K/ps from 1,900 to 700 K, at no pressure. r²SCAN relaxed the cells to zero pressure, though a cube keeps a shear stress of about 1 GPa, and aged them: it put a vacancy (neutral, and +2) or a proton at each O, or a hydride beside each metal atom, relaxed, undid that and relaxed again, and kept any form that was over 0.04 eV lower with no O–O or metal–metal bond. A wider search can still find lower ones. A sputtered or ALD film isn't made so, and its structure may differ.", "known_errors": "At 34 sites r²SCAN's search was repeated with twice the effort and another seed. Of their 50 lowest barriers, 37 stayed within 0.05 eV. The rest moved by a median of 24%, and three several-fold, mostly as the defect began in another form. At the full cutoff and with opposite finite differences, 12 hops' r²SCAN prefactors moved by 0.08 of a decade (root mean square; 20%), but the harmonic approximation itself wasn't tested. Converged again in cells eight times as large, in r²SCAN at the lower cutoff, 61 barriers moved by 0.10 eV (root mean square; 12% of their mean), and most where the defect rearranges the film widely. Nine more had saddles whose filled level lay over r²SCAN's conduction edge or within 0.3 eV of it, and at least four of those ionised. Even with their electrons kept at the defect, the nine fell by 25% on average (17% in HSE06 at those structures), and two by over 75%. At the same structures, 31 r²SCAN barriers differed in VASP by 0.05 eV (root mean square; 6%). Against the RPA at the same structures, 36 barriers of defects with H were on average 12% lower in r²SCAN, and 7 to 8% in HSE06 and DD-PBE0, while HISS's scattered by 12%. For 24 of bare vacancies, the root mean square difference was 5% in HSE06 and DD-PBE0, 10% in r²SCAN and 14% in HISS. ", "lab_check": "We found no measured barrier or rate that is known to be this defect's, so these values are unchecked. Models of films' anneals and transistors' drift that were built on like calculations have missed their tests against measurements.", "cell": {"atoms": "In42 Ga14 Zn14 O98", "side_Å": 12.91, "film's_density_g/cm³": 6.27}, "site": "cell 2, site 160 (In3), an O that was chosen at random, apart from its cell's others", "charges": [{"charge": "+2", "start": {"vacant_O_site_in_the_perfect_film,_which_isn't_the_chosen_one": {"its_metals_(and_how_many_O_each_has)": "In at 2.06 Å (6 O), In at 2.15 Å (5 O), In at 2.19 Å (5 O)", "Bader_charge_e": -1.26, "electron's_potential_energy_over_the_mean_at_O_eV": 0.52}}, "search": "20 relaxations at neighbouring places, 39 NEBs and 50 saddles", "hops": [{"hop": "the vacancy moves", "saddles_on_the_way": 1, "film's_change": {"furthest_move": "O by 1.79 Å", "move_over_0.5_Å": "6 O and 2 In", "bonds_broken": "4 In–O and 1 Ga–O", "bonds_made": "2 In–O and 1 Ga–O"}, "saddle": {"its_unstable_mode_moves_most": "O", "moving_O's_metals": "In at 2.07 Å (6 O), In at 2.07 Å (5 O)", "atoms_within_3.5_Å_of_the_moving_O_xyz": "O 0.00 0.00 0.00; In -1.79 -0.71 0.74; In 0.86 1.84 0.40; In 1.53 -1.73 1.52; O 2.24 0.76 1.55; O -0.52 -1.75 2.23; O -1.84 0.80 2.23; O 2.06 1.64 -1.61; O -1.03 1.50 -2.74; O -3.20 0.85 -0.33", "imaginary_wavenumber_cm⁻¹": 99}, "end": {"metals_about_the_emptied_site": "In2GaZn"}, "end_over_the_start_eV": {"r²SCAN": -0.51, "HSE06": -0.69, "DD-PBE0": -0.7, "HISS": -0.84, "HSE06, relaxed": -0.7}, "barrier_eV": {"r²SCAN": 0.29, "HSE06": 0.2, "DD-PBE0": 0.2, "HISS": 0.18, "HSE06, relaxed": 0.2}, "barrier's_range_across_methods": {"eV": 0.11, "percent_of_their_mean": 52}, "zero-point_change_eV": 0.02, "rates": {"100 °C": {"prefactor_THz": 1.5, "log10_of_the_rate_per_second": {"r²SCAN": 8.3, "HSE06": 9.5, "DD-PBE0": 9.4, "HISS": 9.8, "HSE06, relaxed": 9.5}, "range_in_decades": 1.5}, "250 °C": {"prefactor_THz": 1.7, "log10_of_the_rate_per_second": {"r²SCAN": 9.4, "HSE06": 10.3, "DD-PBE0": 10.3, "HISS": 10.5, "HSE06, relaxed": 10.3}, "range_in_decades": 1.1}, "400 °C": {"prefactor_THz": 1.8, "log10_of_the_rate_per_second": {"r²SCAN": 10.1, "HSE06": 10.7, "DD-PBE0": 10.7, "HISS": 10.9, "HSE06, relaxed": 10.8}, "range_in_decades": 0.8}}}, {"hop": "the vacancy moves", "saddles_on_the_way": 2, "film's_change": {"furthest_move": "O by 2.61 Å", "move_over_0.5_Å": "7 O and 1 In", "bonds_broken": "8 In–O", "bonds_made": "5 In–O and 1 Zn–O"}, "saddle": {"its_unstable_mode_moves_most": "O", "moving_O's_metals": "In at 2.10 Å (5 O), In at 2.24 Å (6 O), In at 2.34 Å (6 O)", "atoms_within_3.5_Å_of_the_moving_O_xyz": "O 0.00 0.00 0.00; In -0.81 -1.79 -0.74; In 0.88 -0.93 1.84; In 1.96 1.00 -0.82; O 2.53 -0.72 0.49; O -2.03 -0.18 -1.87; O 0.57 -2.75 0.59; In -2.03 0.45 2.13; O 0.01 0.77 2.90; O -0.45 2.67 -1.36; O 2.08 2.16 1.03; O -2.85 1.77 0.70; In -1.18 1.43 -2.88; Ga -1.63 3.03 0.04", "imaginary_wavenumber_cm⁻¹": 80}, "end": {"metals_about_the_emptied_site": "In3"}, "end_over_the_start_eV": {"r²SCAN": 0.33, "HSE06": 0.12, "DD-PBE0": 0.11, "HISS": -0.13, "HSE06, relaxed": 0.12}, "barrier_eV": {"r²SCAN": 1.06, "HSE06": 1.03, "DD-PBE0": 1.02, "HISS": 0.97}, "barrier's_range_across_methods": {"eV": 0.09, "percent_of_their_mean": 9}, "zero-point_change_eV": 0.04, "rates": {"100 °C": {"prefactor_THz": 0.76, "log10_of_the_rate_per_second": {"r²SCAN": -2.5, "HSE06": -2.0, "DD-PBE0": -1.9, "HISS": -1.2}, "range_in_decades": 1.2}, "250 °C": {"prefactor_THz": 0.95, "log10_of_the_rate_per_second": {"r²SCAN": 1.7, "HSE06": 2.1, "DD-PBE0": 2.1, "HISS": 2.6}, "range_in_decades": 0.9}, "400 °C": {"prefactor_THz": 1.0, "log10_of_the_rate_per_second": {"r²SCAN": 4.1, "HSE06": 4.3, "DD-PBE0": 4.4, "HISS": 4.7}, "range_in_decades": 0.7}}, "notes": ["At the saddle, relaxing in HSE06 led to another structure, with a move of 0.9 Å, so that has no value."]}, {"hop": "the vacancy moves", "saddles_on_the_way": 3, "at_the_highest": "a rearrangement on the way", "film's_change": {"furthest_move": "O by 2.47 Å", "move_over_0.5_Å": "10 O and 1 In", "bonds_broken": "7 In–O, 2 Ga–O and 2 Zn–O", "bonds_made": "7 In–O, 1 Ga–O and 1 Zn–O"}, "saddle": {"its_unstable_mode_moves_most": "O", "moving_O's_metals": "In at 2.13 Å (5 O), In at 2.19 Å (5 O), Ga at 2.21 Å (6 O), In at 2.50 Å (6 O)", "atoms_within_3.5_Å_of_the_moving_O_xyz": "O 0.00 0.00 0.00; In -0.14 -1.08 1.83; In -0.36 2.15 -0.20; Ga -2.18 -0.30 -0.22; In 0.20 -0.26 -2.48; O -2.14 1.44 0.65; O -1.40 -2.25 0.59; O 0.65 1.75 -1.98; O -1.75 -0.85 -1.94; O -0.31 0.47 3.24", "imaginary_wavenumber_cm⁻¹": 88}, "end": {"metals_about_the_emptied_site": "In3"}, "end_over_the_start_eV": {"r²SCAN": -0.03, "HSE06": -0.32, "DD-PBE0": -0.34, "HISS": -0.73}, "barrier_eV": {"r²SCAN": 1.44, "HSE06": 1.27, "DD-PBE0": 1.27, "HISS": 1.14, "HSE06, relaxed": 1.28}, "barrier's_range_across_methods": {"eV": 0.3, "percent_of_their_mean": 24}, "zero-point_change_eV": 0.09, "other_saddles_that_slow_it": [{"over_r²SCAN's_highest_eV": {"r²SCAN": -0.04, "HSE06": -0.09, "DD-PBE0": -0.1, "HISS": -0.2}, "imaginary_wavenumber_cm⁻¹": 104, "zero-point_change_eV": 0.11, "prefactor_THz": {"100 °C": 0.0095, "250 °C": 0.016, "400 °C": 0.02}}], "rates": {"100 °C": {"prefactor_THz": 0.021, "log10_of_the_rate_per_second": {"r²SCAN": -9.3, "HSE06": -6.9, "DD-PBE0": -6.8, "HISS": -5.0, "HSE06, relaxed": -7.1}, "range_in_decades": 4.3}, "250 °C": {"prefactor_THz": 0.032, "log10_of_the_rate_per_second": {"r²SCAN": -3.6, "HSE06": -1.8, "DD-PBE0": -1.8, "HISS": -0.5, "HSE06, relaxed": -2.0}, "range_in_decades": 3.1}, "400 °C": {"prefactor_THz": 0.038, "log10_of_the_rate_per_second": {"r²SCAN": -0.5, "HSE06": 0.9, "DD-PBE0": 1.0, "HISS": 2.0, "HSE06, relaxed": 0.8}, "range_in_decades": 2.5}}, "notes": ["At the end, relaxing in HSE06 led to another structure, with a move of 0.5 Å, so that has no value.", "Its rates count the other saddle given too, while the barrier and the prefactor beside them are those of r²SCAN's highest alone. A height over it is from single points at both saddles, as the search left them, with spin tested only at a narrow gap. Relaxed HSE06 takes HSE06's."]}]}, {"charge": "0", "start": {"vacant_O_site_in_the_perfect_film": {"its_metals_(and_how_many_O_each_has)": "In at 2.07 Å (5 O), In at 2.07 Å (5 O), In at 2.08 Å (6 O)", "Bader_charge_e": -1.25, "electron's_potential_energy_over_the_mean_at_O_eV": -0.14}, "trapped_electrons": {"of_the_highest_filled_level": "In with 4 O has 14% (and gains 0.51 e), In with 4 O has 11% (and gains 0.40 e), In with 5 O has 9% (and gains 0.33 e)", "closest_of_those_metals": "In–In at 3.05 Å, against 3.21 in the perfect film"}}, "search": "14 relaxations at neighbouring places, 17 NEBs and 20 saddles", "ionising": "It can give electrons to the conduction band. In r²SCAN the lowest such way found has its top 0.43 eV over the start. That is only an upper bound, and has no rate, since the band lies well over its true edge at this k-point. That way is lower than any hop that was found at this charge, so in r²SCAN it would probably ionise first.", "hops": [{"hop": "the vacancy moves", "saddles_on_the_way": 1, "film's_change": {"furthest_move": "O by 3.99 Å", "move_over_0.5_Å": "2 O and 1 Ga", "bonds_broken": "2 In–O, 1 Ga–O and 1 Zn–O", "bonds_made": "4 In–O"}, "saddle": {"its_unstable_mode_moves_most": "O", "moving_O's_metals": "Ga at 1.89 Å (4 O), In at 2.39 Å (6 O)", "atoms_within_3.5_Å_of_the_moving_O_xyz": "O 0.00 0.00 0.00; Ga -1.22 -0.46 -1.37; In 2.23 -0.72 0.46; O 2.05 -0.05 -1.67; In 0.83 1.79 -1.86; In -0.64 -0.43 2.69; O -0.65 -2.18 -1.64; O -1.88 1.10 1.79; In -0.21 -2.82 0.36; O -2.87 -0.55 -0.51; O 1.12 2.47 1.59; In -0.85 2.94 1.03; O 1.74 -2.71 -0.44; O -0.33 3.28 -0.97; In 1.41 -1.90 -2.52", "imaginary_wavenumber_cm⁻¹": 289}, "end": {"trapped_electrons": {"of_the_highest_filled_level": "Ga with 3 O has 18% (and gains 0.65 e), In with 4 O has 13% (and gains 0.51 e)", "closest_of_those_metals": "Ga–In at 2.71 Å, against 3.52 in the perfect film"}, "metals_about_the_emptied_site": "InGaZn"}, "end_over_the_start_eV": {"r²SCAN": -0.2, "HSE06": -0.34, "DD-PBE0": -0.37, "HISS": -0.57, "HSE06, relaxed": -0.34}, "barrier_eV": {"r²SCAN": 2.36, "HSE06": 2.56, "DD-PBE0": 2.64, "HISS": 3.0, "HSE06, relaxed": 2.58}, "barrier's_range_across_methods": {"eV": 0.65, "percent_of_their_mean": 25}, "zero-point_change_eV": -0.04, "rates": {"100 °C": {"prefactor_THz": 39.0, "log10_of_the_rate_per_second": {"HSE06": -21.0, "DD-PBE0": -22.0, "HISS": -27.0, "HSE06, relaxed": -21.2}, "range_in_decades": 5.9}, "250 °C": {"prefactor_THz": 33.0, "log10_of_the_rate_per_second": {"HSE06": -11.2, "DD-PBE0": -11.9, "HISS": -15.4, "HSE06, relaxed": -11.3}, "range_in_decades": 4.2}, "400 °C": {"prefactor_THz": 31.0, "log10_of_the_rate_per_second": {"HSE06": -5.7, "DD-PBE0": -6.3, "HISS": -9.0, "HSE06, relaxed": -5.8}, "range_in_decades": 3.3}}, "notes": ["At the saddle, in r²SCAN, the highest filled level lies over the conduction edge or within 0.3 eV of it, so in a larger cell the band may take its electrons."]}]}], "note_on_the_runs": "A run of rough relaxations has up to four, with the time of all and the steps of the longest.", "run_times": ["rough r²SCAN relaxations of a search, in our DFT code, 11 runs (167 atoms): 109 to 572 s each on 8 vCPUs (AMD EPYC).", "rough r²SCAN bands, with their saddles and descents, in our DFT code, 56 runs (167 atoms): 123 to 2,277 s each on 8 vCPUs (AMD EPYC, Intel Xeon).", "r²SCAN saddle search and single point, in our DFT code, 5 runs (167 atoms): 276 to 433 s each on 8 vCPUs (AMD EPYC).", "single points in HSE06, DD-PBE0, HISS, with the search for lower states, in our DFT code, 8 runs (167 atoms): 38 to 134 s each on one H200.", "HSE06 saddle search and single point, in our DFT code, 4 runs (167 atoms): 29 to 107 s each on one H200.", "r²SCAN relaxation and single point, in our DFT code, 4 runs (167 atoms): 224 to 295 s each on 8 vCPUs (AMD EPYC).", "HSE06 relaxation and single point, in our DFT code, 4 runs (167 atoms): 27 to 31 s each on one H200.", "the whole cell's rough r²SCAN force constants, by finite differences, in our DFT code, 6 runs (167 atoms): 168 to 227 s each on one H200.", "the whole cell's rough r²SCAN force constants, by finite differences, in our DFT code (167 atoms): 211 s on one H100.", "single points in r²SCAN, HSE06, DD-PBE0, HISS, with the search for lower states, in our DFT code, 2 runs (167 atoms): 61 to 62 s each on one H100."]}